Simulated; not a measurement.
{"film": "amorphous InGaZnO₄ of low density (5.24 g/cm³)", "defect": "an oxygen vacancy", "series": "Oxygen vacancies in amorphous InGaZnO₄ of low density (5.24 g/cm³), from site to site", "method": "Plane-wave PAW DFT in our DFT code, at the one k-point (¼, ¼, ¼) and at the film's own fixed lattice. r²SCAN found the structures, with the middle of a smooth cutoff at 330 eV in the searches and then at 540 eV. HSE06, DD-PBE0 and HISS are single points at those structures, at 510 eV. DD-PBE0 has 1/ε∞ = 0.307 of exact exchange, by the film's calculated ε∞, and HISS is a double range-separated hybrid. An even number of electrons was relaxed without spin, and then tested for a lower magnetic state in r²SCAN, but in the hybrids only at saddles with a narrow gap. \"HSE06, relaxed\" is no single point, but has each structure converged again in HSE06. At each charge DFT relaxed starting structures about the site, and for a full shell that stayed there a learned potential proposed more. The lowest form at the site was taken, which needn't be the lowest in the cell. Where hops were searched, it then settled, step by step, into any lower minimum that it reaches with its electrons kept, either over less than 0.2 eV or, if that minimum is no hop away, by a way no higher than its lowest hop. Values are for the settled form unless they say otherwise. A vacancy lies at that O site of the perfect film which is left over when all O are matched to those by the least movement, so it can move while trapped electrons stay on some of the same metals. An ionised one often settles at another site, and its main level then includes that move. Annealing, which wasn't done, would let an ionised one find lower sites and the glass close up further about it, and so raise its levels. A hop moves an O or H by over 1.5 Å to another site, or changes what an H is bonded to. It keeps any trapped electrons at every minimum and saddle on its way, and in r²SCAN has a barrier back of at least 0.15 eV. Its barrier is r²SCAN's highest saddle over the start, with no zero-point energy or correction for images. Where it has several, those within 0.1 eV of that one were tested too, and some lower ones, as where its prefactor is large. Its rate adds the waiting time over any of them that lengthens the wait by a quarter or more in some method. An untested one may still be the slowest. A rate is along that one way, and counts no time in any minimum but the start. A hop's end may fall further. A single hop may be undone, so these aren't the activation energies of diffusion. Climbing-image nudged elastic bands (NEBs) ran towards the likeliest neighbouring minima. A saddle was sought at each hump, and any that converged was relaxed down both sides, until saddles, or NEBs with no hump, joined the two ends, or a few rounds had run. The lowest hops found are given, with each sort of end in turn. Rates are from harmonic transition-state theory with quantum modes and no thermal expansion, times Skodje and Truhlar's tunnelling factor for a parabolic barrier. A prefactor is one saddle's rate divided by exp(−barrier/kT), so it includes the zero-point energy, which the barrier leaves out. Every method's rate has r²SCAN's prefactor, in which any other mode within 15 cm⁻¹ of zero counts as 15. The modes are the whole cell's, at the lower cutoff. Structures and charges are r²SCAN's. In, Ga and Zn count as bonded to O within 2.65, 2.35 and 2.5 Å, and to H within 2.45, 2.2 and 2.25. A bond to O is broken or made if it passes that by 0.15 Å on both sides. Coordinates are in Å from the O, the vacant site, the H or the middle of two H.", "film's_making": "The film is modelled by 8 cubic, periodic and stoichiometric cells of 168 atoms, with no surface and no hydrogen of their own. A learned potential cooled each from a melt, at 10 K/ps from 1,900 to 700 K, in a swollen box that it then released, which left it less dense, with wider voids. r²SCAN relaxed the cells to zero pressure, though a cube keeps a shear stress of about 1 GPa, and aged them: it put a vacancy (neutral, and +2) or a proton at each O, or a hydride beside each metal atom, relaxed, undid that and relaxed again, and kept any form that was over 0.04 eV lower with no O–O or metal–metal bond. A wider search can still find lower ones. A sputtered or ALD film isn't made so, and its structure may differ.", "known_errors": "At 34 sites r²SCAN's search was repeated with twice the effort and another seed. Of their 50 lowest barriers, 37 stayed within 0.05 eV. The rest moved by a median of 24%, and three several-fold, mostly as the defect began in another form. At the full cutoff and with opposite finite differences, 12 hops' r²SCAN prefactors moved by 0.08 of a decade (root mean square; 20%), but the harmonic approximation itself wasn't tested. Converged again in cells eight times as large, in r²SCAN at the lower cutoff, 61 barriers moved by 0.10 eV (root mean square; 12% of their mean), and most where the defect rearranges the film widely. Nine more had saddles whose filled level lay over r²SCAN's conduction edge or within 0.3 eV of it, and at least four of those ionised. Even with their electrons kept at the defect, the nine fell by 25% on average (17% in HSE06 at those structures), and two by over 75%. At the same structures, 31 r²SCAN barriers differed in VASP by 0.05 eV (root mean square; 6%). Against the RPA at the same structures, 36 barriers of defects with H were on average 12% lower in r²SCAN, and 7 to 8% in HSE06 and DD-PBE0, while HISS's scattered by 12%. For 24 of bare vacancies, the root mean square difference was 5% in HSE06 and DD-PBE0, 10% in r²SCAN and 14% in HISS. ", "lab_check": "We found no measured barrier or rate that is known to be this defect's, so these values are unchecked. Models of films' anneals and transistors' drift that were built on like calculations have missed their tests against measurements.", "cell": {"atoms": "In24 Ga24 Zn24 O96", "side_Å": 13.47, "film's_density_g/cm³": 5.24}, "site": "cell 3, site 79 (In3Zn), an O that was chosen at random, apart from its cell's others", "charges": [{"charge": "+2", "start": {"vacant_O_site_in_the_perfect_film": {"its_metals_(and_how_many_O_each_has)": "Zn at 2.07 Å (4 O), In at 2.09 Å (5 O), In at 2.15 Å (5 O), In at 2.25 Å (6 O)", "Bader_charge_e": -1.3, "electron's_potential_energy_over_the_mean_at_O_eV": 0.22}}, "search": "11 relaxations at neighbouring places, 42 NEBs and 35 saddles, after pooling with another search in this cell", "hops": [{"hop": "the vacancy moves", "saddles_on_the_way": 2, "at_the_highest": "a rearrangement on the way", "film's_change": {"furthest_move": "Zn by 1.98 Å", "move_over_0.5_Å": "3 Zn, 13 O and 2 In", "bonds_broken": "5 In–O, 1 Ga–O and 6 Zn–O", "bonds_made": "6 In–O and 4 Zn–O"}, "saddle": {"its_unstable_mode_moves_most": "O", "moving_O's_metals": "Ga at 1.78 Å (4 O), In at 1.99 Å (5 O)", "atoms_within_3.5_Å_of_the_moving_O_xyz": "O 0.00 0.00 0.00; Ga 0.66 -0.21 1.64; In -1.27 -0.58 -1.42; O 0.31 -1.91 -2.10; O 2.49 0.15 1.41; O 0.27 -2.02 2.07; O -1.28 1.34 -2.32; O -0.20 0.77 2.90; In 0.67 -3.00 0.15; Zn 3.05 -0.57 -0.31; Zn -2.00 2.35 -0.82; O -3.07 -1.16 -0.42", "imaginary_wavenumber_cm⁻¹": 96}, "end": {"metals_about_the_emptied_site": "InGa2Zn"}, "end_over_the_start_eV": {"r²SCAN": 0.51, "HSE06": 0.64, "DD-PBE0": 0.75, "HISS": 0.85}, "barrier_eV": {"r²SCAN": 0.99, "HSE06": 1.15, "DD-PBE0": 1.24, "HISS": 1.32, "HSE06, relaxed": 1.18}, "barrier's_range_across_methods": {"eV": 0.33, "percent_of_their_mean": 28}, "zero-point_change_eV": -0.05, "rates": {"100 °C": {"prefactor_THz": 75.0, "log10_of_the_rate_per_second": {"r²SCAN": 0.5, "HSE06": -1.7, "DD-PBE0": -2.8, "HISS": -4.0, "HSE06, relaxed": -2.1}, "range_in_decades": 4.5}, "250 °C": {"prefactor_THz": 64.0, "log10_of_the_rate_per_second": {"r²SCAN": 4.3, "HSE06": 2.7, "DD-PBE0": 1.9, "HISS": 1.1, "HSE06, relaxed": 2.4}, "range_in_decades": 3.2}, "400 °C": {"prefactor_THz": 60.0, "log10_of_the_rate_per_second": {"r²SCAN": 6.4, "HSE06": 5.2, "DD-PBE0": 4.5, "HISS": 3.9, "HSE06, relaxed": 4.9}, "range_in_decades": 2.5}}, "notes": ["At the end, relaxing in HSE06 led to another structure, with a move of 0.5 Å, so that has no value."]}, {"hop": "the vacancy moves", "saddles_on_the_way": 2, "at_the_highest": "a rearrangement on the way", "film's_change": {"furthest_move": "Zn by 1.87 Å", "move_over_0.5_Å": "2 Zn, 2 In and 12 O", "bonds_broken": "3 In–O and 7 Zn–O", "bonds_made": "4 In–O and 3 Zn–O"}, "saddle": {"its_unstable_mode_moves_most": "O", "moving_O's_metals": "In at 2.02 Å (4 O), In at 2.13 Å (5 O), Zn at 2.49 Å (4 O)", "atoms_within_3.5_Å_of_the_moving_O_xyz": "O 0.00 0.00 0.00; In -1.73 0.28 -1.00; In 2.11 -0.09 -0.31; Zn -0.14 -2.43 -0.50; In 0.70 2.07 1.71; O 2.28 0.68 1.61; O 1.80 -2.24 -0.58; O -3.16 -0.36 0.37; O 2.38 1.44 -1.66; O -1.64 -0.34 -3.02; O -2.50 2.17 -1.08; O -1.96 -2.87 -0.27", "imaginary_wavenumber_cm⁻¹": 173}, "end": {"metals_about_the_emptied_site": "In2Zn"}, "end_over_the_start_eV": {"r²SCAN": 0.72, "HSE06": 0.85, "DD-PBE0": 0.92, "HISS": 0.97}, "barrier_eV": {"r²SCAN": 1.07, "HSE06": 1.24, "DD-PBE0": 1.32, "HISS": 1.44, "HSE06, relaxed": 1.22}, "barrier's_range_across_methods": {"eV": 0.37, "percent_of_their_mean": 30}, "zero-point_change_eV": -0.03, "rates": {"100 °C": {"prefactor_THz": 24.0, "log10_of_the_rate_per_second": {"r²SCAN": -1.0, "HSE06": -3.3, "DD-PBE0": -4.5, "HISS": -6.1, "HSE06, relaxed": -3.1}, "range_in_decades": 5.1}, "250 °C": {"prefactor_THz": 23.0, "log10_of_the_rate_per_second": {"r²SCAN": 3.1, "HSE06": 1.4, "DD-PBE0": 0.6, "HISS": -0.5, "HSE06, relaxed": 1.6}, "range_in_decades": 3.6}, "400 °C": {"prefactor_THz": 22.0, "log10_of_the_rate_per_second": {"r²SCAN": 5.4, "HSE06": 4.1, "DD-PBE0": 3.4, "HISS": 2.6, "HSE06, relaxed": 4.2}, "range_in_decades": 2.8}}, "notes": ["At the end, relaxing in HSE06 led to another structure, with a move of 0.6 Å, so that has no value."]}, {"hop": "the vacancy moves", "saddles_on_the_way": 2, "film's_change": {"furthest_move": "Zn by 1.96 Å", "move_over_0.5_Å": "3 Zn, 11 O, 1 Ga and 2 In", "bonds_broken": "3 In–O, 1 Ga–O and 4 Zn–O", "bonds_made": "5 In–O, 1 Ga–O and 3 Zn–O"}, "saddle": {"its_unstable_mode_moves_most": "Ga", "moving_O's_metals": "Zn at 1.92 Å (4 O), In at 2.06 Å (5 O), In at 2.27 Å (5 O)", "atoms_within_3.5_Å_of_the_moving_O_xyz": "O 0.00 0.00 0.00; Zn 0.17 1.86 -0.45; In 1.02 -1.34 1.19; In -2.11 -0.70 0.46; O -0.97 -2.06 1.52; Ga 1.80 0.06 -2.27; O 0.21 -0.33 -2.99; O 1.53 1.81 -1.99; O 0.89 2.80 1.14; O -2.94 1.17 0.51; O -1.18 2.47 -1.73; O 1.44 -0.24 2.94; O -2.57 -1.31 -1.58", "imaginary_wavenumber_cm⁻¹": 83}, "end": {"metals_about_the_emptied_site": "InGaZn"}, "end_over_the_start_eV": {"r²SCAN": 0.69, "HSE06": 0.86, "DD-PBE0": 0.93, "HISS": 1.02}, "barrier_eV": {"r²SCAN": 1.16, "HSE06": 1.33, "DD-PBE0": 1.39, "HISS": 1.46, "HSE06, relaxed": 1.36}, "barrier's_range_across_methods": {"eV": 0.3, "percent_of_their_mean": 23}, "zero-point_change_eV": -0.04, "rates": {"100 °C": {"prefactor_THz": 8.7, "log10_of_the_rate_per_second": {"r²SCAN": -2.7, "HSE06": -5.0, "DD-PBE0": -5.8, "HISS": -6.8, "HSE06, relaxed": -5.4}, "range_in_decades": 4.1}, "250 °C": {"prefactor_THz": 7.7, "log10_of_the_rate_per_second": {"r²SCAN": 1.7, "HSE06": 0.1, "DD-PBE0": -0.5, "HISS": -1.2, "HSE06, relaxed": -0.2}, "range_in_decades": 2.9}, "400 °C": {"prefactor_THz": 7.4, "log10_of_the_rate_per_second": {"r²SCAN": 4.2, "HSE06": 2.9, "DD-PBE0": 2.5, "HISS": 1.9, "HSE06, relaxed": 2.7}, "range_in_decades": 2.3}}, "notes": ["At the end, relaxing in HSE06 led to another structure, with a move of 0.5 Å, so that has no value."]}, {"hop": "the vacancy moves", "saddles_on_the_way": 1, "film's_change": {"furthest_move": "O by 2.60 Å", "move_over_0.5_Å": "7 O, 1 In and 2 Zn", "bonds_broken": "2 In–O and 5 Zn–O", "bonds_made": "3 In–O and 1 Zn–O"}, "saddle": {"its_unstable_mode_moves_most": "O", "moving_O's_metals": "Zn at 1.87 Å (3 O), In at 2.05 Å (4 O), Zn at 2.34 Å (4 O), In at 2.49 Å (6 O)", "atoms_within_3.5_Å_of_the_moving_O_xyz": "O 0.00 0.00 0.00; Zn 0.60 -0.33 -1.74; In 0.32 -1.20 1.63; Zn -0.10 2.33 0.18; In -2.36 0.78 0.17; O -1.36 1.97 -1.32; O -1.31 1.96 1.57; O -2.73 -0.67 -1.40; O 2.12 -1.52 -1.82; O -1.37 -0.92 2.78; O 1.06 0.22 3.09; O -0.33 -0.11 -3.35; O 1.90 -2.53 1.36; Zn -0.96 1.02 3.18; O -0.23 -3.39 -0.76", "imaginary_wavenumber_cm⁻¹": 70}, "end": {"metals_about_the_emptied_site": "InZn3"}, "end_over_the_start_eV": {"r²SCAN": 0.8, "HSE06": 0.8, "DD-PBE0": 0.84, "HISS": 0.84, "HSE06, relaxed": 0.74}, "barrier_eV": {"r²SCAN": 1.18, "HSE06": 1.13, "DD-PBE0": 1.17, "HISS": 1.17, "HSE06, relaxed": 1.06}, "barrier's_range_across_methods": {"eV": 0.11, "percent_of_their_mean": 10}, "zero-point_change_eV": -0.01, "rates": {"100 °C": {"prefactor_THz": 63.0, "log10_of_the_rate_per_second": {"r²SCAN": -2.1, "HSE06": -1.5, "DD-PBE0": -2.0, "HISS": -2.0, "HSE06, relaxed": -0.6}, "range_in_decades": 1.5}, "250 °C": {"prefactor_THz": 66.0, "log10_of_the_rate_per_second": {"r²SCAN": 2.5, "HSE06": 2.9, "DD-PBE0": 2.5, "HISS": 2.6, "HSE06, relaxed": 3.6}, "range_in_decades": 1.1}, "400 °C": {"prefactor_THz": 68.0, "log10_of_the_rate_per_second": {"r²SCAN": 5.0, "HSE06": 5.3, "DD-PBE0": 5.1, "HISS": 5.1, "HSE06, relaxed": 5.9}, "range_in_decades": 0.9}}}]}, {"charge": "0", "start": {"vacant_O_site_in_the_perfect_film": {"its_metals_(and_how_many_O_each_has)": "Zn at 2.07 Å (4 O), In at 2.09 Å (5 O), In at 2.15 Å (5 O), In at 2.25 Å (6 O)", "Bader_charge_e": -1.3, "electron's_potential_energy_over_the_mean_at_O_eV": 0.22}, "trapped_electrons": {"of_the_highest_filled_level": "In with 3 O has 17% (and gains 0.61 e), In with 3 O has 16% (and gains 0.59 e)", "closest_of_those_metals": "In–In at 2.77 Å, against 4.06 in the perfect film"}}, "search": "12 relaxations at neighbouring places, 25 NEBs and 23 saddles", "ionising": "It can give electrons to the conduction band. In r²SCAN the lowest such way found has its top 0.68 eV over the start. That is only an upper bound, and has no rate, since the band lies well over its true edge at this k-point.", "hops": "None with a converged saddle and its electrons trapped all the way was found within about 3.5 eV, which doesn't show that there is none."}], "note_on_the_runs": "A run of rough relaxations has up to four, with the time of all and the steps of the longest.", "run_times": ["rough r²SCAN relaxations of a search, in our DFT code, 6 runs (167 atoms): 333 to 546 s each on 8 vCPUs (AMD EPYC).", "rough r²SCAN bands, with their saddles and descents, in our DFT code, 67 runs (167 atoms): 128 to 2,371 s each on 8 vCPUs (AMD EPYC, Intel Xeon).", "a rough r²SCAN saddle and its descents, in our DFT code (167 atoms): 369 s on 4 vCPUs (AMD EPYC).", "r²SCAN saddle search and single point, in our DFT code, 5 runs (167 atoms): 297 to 346 s each on 8 vCPUs (AMD EPYC).", "single points in HSE06, DD-PBE0, HISS, with the search for lower states, in our DFT code, 2 runs (167 atoms): 39 to 65 s each on one H100.", "HSE06 saddle search and single point, in our DFT code (167 atoms): 32 s on one H100.", "r²SCAN relaxation and single point, in our DFT code, 4 runs (167 atoms): 233 to 290 s each on 8 vCPUs (AMD EPYC, Intel Xeon).", "HSE06 relaxation and single point, in our DFT code (167 atoms): 26 s on one H100.", "the whole cell's rough r²SCAN force constants, by finite differences, in our DFT code, 4 runs (167 atoms): 162 to 192 s each on one H200.", "the whole cell's rough r²SCAN force constants, by finite differences, in our DFT code (167 atoms): 170 s on one H100.", "single points in HSE06, DD-PBE0, HISS, with the search for lower states, in our DFT code, 6 runs (167 atoms): 39 to 68 s each on one H200.", "HSE06 saddle search and single point, in our DFT code, 3 runs (167 atoms): 35 to 59 s each on one H200.", "HSE06 relaxation and single point, in our DFT code, 3 runs (167 atoms): 24 to 27 s each on one H200."]}